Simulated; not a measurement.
{"property": "wetting of a surface by a metal: the energies of its first pseudomorphic layers", "metal": "Ti", "substrate": "Zr(0001)", "series": ["Whole layers on Zr(0001), by the metal", "Whole layers of Ti, by the substrate"], "slab": "The slab was cut from the bulk crystal, and its lowest 2 atoms are held. Its cell has 8 atoms.", "method": "Plane-wave PAW DFT, with a dipole correction, a 15×15 k-mesh and 0.15 eV of Gaussian smearing, from which the energies are extrapolated to none. r²SCAN+rVV10 (cutoff 450 eV) chose the structures. PBEsol (420 eV), rev-vdW-DF2 (420 eV) and RPBE (420 eV) relaxed those again wherever they give a value, with no wider search. Each of these has its own lattice constant, with r²SCAN+rVV10's c/a. In the DFT code each final energy had a search for lower electronic states with collinear spins, which doesn't try every magnetic order. There is no spin–orbit, zero-point or thermal term, and no vibrations were calculated. The free atom is in each method's lowest state, which needn't be the real atom's.", "search": "Each layer has one atom in the face's smallest cell. It was relaxed from each deep hollow of the best stack so far. Each method then relaxed the best again from a shifted start with no symmetry, while the other places may be saddles. The buried layer began as the first, with its atom and the substrate's top one swapped. The face's smallest cell allows nothing with a longer period, such as a slightly denser or looser layer, a dislocation, a ripple, or an alloy or antiferromagnetic order within a layer, any of which could lie lower. The clean face is unreconstructed too, which favours wetting where the real one reconstructs.", "definitions": "A layer's energy is the best stack's with it less the best without it, for each atom, over the unstrained bulk metal. If the first is negative, a whole layer is lower than large islands on this bare surface, so the metal wets it in equilibrium. If it's positive, this pseudomorphic layer alone doesn't wet.", "known_errors": "This method missed our own mark against measurements. In r²SCAN+rVV10 the first layer's sign gave the observed growth in 29 of 35 pairs, and wrongly said 'wets' in 1 and 'does not wet' in 5, while guessing that metals alone are wetted gets 29. Most of the latter misses are cobalt's. Real growth needn't be in equilibrium, and no nitride or carbide was among those pairs. On twelve of their own faces, metals' layers, which should be zero, were within 0.04 eV of it (about 1% of their cohesive energies). The smallest cell can hold a layer that isn't stable. Growing a stack layer by layer can miss a lower one. ", "doubts": ["Some of these results are doubtful; see the notes after them."], "layers'_energies_over_the_bulk_metal_eV": {"layer 1": {"r²SCAN+rVV10": 0.26, "PBEsol": 0.32, "rev-vdW-DF2": 0.31, "RPBE": 0.24}, "layer 2": {"r²SCAN+rVV10": 0.16, "PBEsol": 0.12, "rev-vdW-DF2": 0.12, "RPBE": 0.13}, "layer 3": {"r²SCAN+rVV10": 0.18, "PBEsol": 0.18, "rev-vdW-DF2": 0.18, "RPBE": 0.18}}, "agreement_on_the_sign": {"layer 1": "all 4 methods agree", "layer 2": "all 4 methods agree", "layer 3": "all 4 methods agree"}, "first_layer's_change_of_the_surface_energy_J_per_m2": {"r²SCAN+rVV10": 0.46, "PBEsol": 0.59, "rev-vdW-DF2": 0.56, "RPBE": 0.43}, "first_layer's_binding_against_free_atoms_eV": {"r²SCAN+rVV10": 4.62, "PBEsol": 5.5, "rev-vdW-DF2": 5.07, "RPBE": 4.57}, "first_layer_buried_under_the_substrate's_top_layer_over_lying_on_it_eV": {"r²SCAN+rVV10": -0.07, "PBEsol": -0.19, "rev-vdW-DF2": -0.18, "RPBE": -0.12}, "free_atom's_unpaired_electrons": {"r²SCAN+rVV10": 4.0, "PBEsol": 4.0, "rev-vdW-DF2": 3.5, "RPBE": 3.7}, "bulk_metal_cohesive_energy_eV": {"r²SCAN+rVV10": 4.87, "PBEsol": 5.82, "rev-vdW-DF2": 5.38, "RPBE": 4.81}, "in_r²SCAN+rVV10": {"surface_cell_ang": [[3.234, 0.0], [1.617, 2.8]], "bulk_metal": "hcp, with a = 2.928 Å and c = 4.625 Å", "principal_strains_of_the_layers_percent": {"against its own hcp (0001)": [10.4, 10.4]}, "clean_slab": {"work_function_eV": 4.08}, "with 1 layer": {"neighbours_beneath_from_the_first_layer_up": ["3 Zr at 2.93 Å, and straight above Zr at a depth of 4.92 Å"], "top_layer's_other_places_over_this_one_eV": {"3 Zr at 2.93 Å": 0.04}, "Hirshfeld_moments_from_the_first_layer_up_muB": [1.34], "top_layer's_d_band_centre_within_-10_to_8_eV_of_the_Fermi_level_eV": 1.01, "work_function_eV": 3.84, "atoms_ang": ["Zr 0.000 0.000 2.000", "Zr 3.234 1.867 4.569", "Zr -0.002 0.001 7.172", "Zr 3.229 1.869 9.739", "Zr -0.006 0.003 12.307", "Zr 3.226 1.870 14.880", "Zr -0.009 0.004 17.422", "Zr 3.223 1.872 20.083", "Ti 4.840 2.805 22.337"]}, "with 2 layers": {"neighbours_beneath_from_the_first_layer_up": ["3 Zr at 3.04 Å, and straight above Zr at a depth of 4.95 Å", "3 Ti at 2.76 Å, and straight above Zr at a depth of 4.43 Å"], "top_layer's_other_places_over_this_one_eV": {"3 Ti at 2.81 Å": 0.11}, "Hirshfeld_moments_from_the_first_layer_up_muB": [0.02, 1.43], "top_layer's_d_band_centre_within_-10_to_8_eV_of_the_Fermi_level_eV": 1.12, "work_function_eV": 3.78, "atoms_ang": ["Zr 0.000 0.000 2.000", "Zr 3.234 1.867 4.569", "Zr 0.000 0.000 7.170", "Zr 3.234 1.866 9.742", "Zr 0.001 0.000 12.301", "Zr 3.236 1.867 14.876", "Zr 0.003 0.000 17.443", "Zr 3.238 1.868 19.996", "Ti 4.855 2.802 22.396", "Ti 8.089 4.669 24.428"]}, "with 3 layers": {"neighbours_beneath_from_the_first_layer_up": ["2 Zr at 2.99 Å and 1 Zr at 3.02 Å, and straight above Zr at a depth of 4.94 Å", "2 Ti at 2.82 Å and 1 Ti at 2.89 Å, and straight above Zr at a depth of 4.49 Å", "2 Ti at 2.64 Å"], "top_layer's_other_places_over_this_one_eV": {"3 Ti at 2.72 Å, and straight above Ti at a depth of 4.12 Å": 0.02}, "Hirshfeld_moments_from_the_first_layer_up_muB": [0.03, 0.72, 2.03], "top_layer's_d_band_centre_within_-10_to_8_eV_of_the_Fermi_level_eV": 1.34, "work_function_eV": 3.79, "atoms_ang": ["Zr 0.000 0.000 2.000", "Zr 3.234 1.867 4.569", "Zr 0.000 -0.002 7.170", "Zr 3.233 1.863 9.740", "Zr -0.001 -0.006 12.302", "Zr 3.231 1.860 14.876", "Zr -0.001 -0.009 17.432", "Zr 3.233 1.856 20.021", "Ti 4.821 2.806 22.369", "Ti 8.112 4.639 24.513", "Ti 12.310 5.949 26.591"]}, "with the buried layer": {"top_atoms_ang": ["Zr 3.234 1.867 14.868", "Zr 0.001 0.000 17.440", "Ti 3.235 1.867 19.832", "Zr 4.852 2.800 22.067"]}}, "notes_on_the_results": {"doubts": ["The clean slab is magnetic in r²SCAN+rVV10 and RPBE, which may be an artefact, and the energies there include whatever of that magnetism the metal quenches.", "With the stack of 3, a layer moved from r²SCAN+rVV10's structure by 0.7 Å in PBEsol, 0.8 Å in rev-vdW-DF2 and 0.8 Å in RPBE, so that energy is of another structure, which also affects any that is counted from it."]}, "run_times": ["r²SCAN+rVV10 relaxation of a bulk metal in the DFT code, 2 runs (2 atoms): 12 to 15 s each on 8 vCPUs (AMD EPYC).", "r²SCAN+rVV10 relaxation of a clean slab (8 atoms): 281 s on 16 vCPUs (AMD EPYC).", "r²SCAN+rVV10 relaxation of whole layers, with the search for lower states, in the DFT code, 11 runs (9 to 11 atoms): 458 to 1,959 s each on 8 vCPUs (AMD EPYC).", "r²SCAN+rVV10 relaxation of whole layers from a shifted start, with no symmetry, in the DFT code, 4 runs (9 to 11 atoms): 137 to 525 s each on 8 vCPUs (AMD EPYC).", "PBEsol relaxation of a bulk metal in the DFT code, 2 runs (2 atoms): 9 to 10 s each on 8 vCPUs (AMD EPYC).", "PBEsol relaxation of a clean slab (8 atoms): 15 s on 16 vCPUs (AMD EPYC).", "PBEsol relaxation of whole layers, with the search for lower states, in the DFT code, 4 runs (9 to 11 atoms): 162 to 416 s each on 8 vCPUs (AMD EPYC, Intel Xeon).", "PBEsol relaxation of whole layers from a shifted start, with no symmetry, in the DFT code, 4 runs (9 to 11 atoms): 79 to 297 s each on 8 vCPUs (AMD EPYC).", "rev-vdW-DF2 relaxation of a bulk metal in the DFT code, 2 runs (2 atoms): 9 to 14 s each on 8 vCPUs (AMD EPYC).", "rev-vdW-DF2 relaxation of a clean slab (8 atoms): 19 s on 16 vCPUs (AMD EPYC).", "rev-vdW-DF2 relaxation of whole layers, with the search for lower states, in the DFT code, 4 runs (9 to 11 atoms): 194 to 688 s each on 8 vCPUs (AMD EPYC).", "rev-vdW-DF2 relaxation of whole layers from a shifted start, with no symmetry, in the DFT code, 4 runs (9 to 11 atoms): 83 to 244 s each on 8 vCPUs (AMD EPYC).", "RPBE relaxation of a bulk metal in the DFT code, 2 runs (2 atoms): 9 s each on 8 vCPUs (AMD EPYC).", "RPBE relaxation of a clean slab (8 atoms): 21 s on 16 vCPUs (AMD EPYC).", "RPBE relaxation of whole layers, with the search for lower states, in the DFT code, 4 runs (9 to 11 atoms): 299 to 791 s each on 8 vCPUs (AMD EPYC).", "RPBE relaxation of whole layers from a shifted start, with no symmetry, in the DFT code, 4 runs (9 to 11 atoms): 177 to 265 s each on 8 vCPUs (AMD EPYC).", "r²SCAN+rVV10 single point of a clean slab, with the search for lower states, in the DFT code (8 atoms): 159 s on 16 vCPUs (AMD EPYC).", "r²SCAN+rVV10 states of a free atom in the DFT code (1 atoms): 146 s on 8 vCPUs (AMD EPYC).", "PBEsol single point of a clean slab, with the search for lower states, in the DFT code (8 atoms): 40 s on 16 vCPUs (AMD EPYC).", "PBEsol states of a free atom in the DFT code (1 atoms): 24 s on 8 vCPUs (AMD EPYC).", "rev-vdW-DF2 single point of a clean slab, with the search for lower states, in the DFT code (8 atoms): 49 s on 16 vCPUs (AMD EPYC).", "rev-vdW-DF2 states of a free atom in the DFT code (1 atoms): 72 s on 8 vCPUs (AMD EPYC).", "RPBE single point of a clean slab, with the search for lower states, in the DFT code (8 atoms): 95 s on 16 vCPUs (AMD EPYC).", "RPBE states of a free atom in the DFT code (1 atoms): 65 s on 8 vCPUs (AMD EPYC)."]}